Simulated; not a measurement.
{"material": "amorphous Si₆₅Ta₃₅ oxynitride with 11% N", "family": "silicate, aluminate and oxynitride glasses", "design": {"Al": 0, "Mg": 0, "Sr": 0, "La": 0, "Y": 0, "Sc": 0, "Ta": 35, "Ti": 0, "nitrogen": 11}, "nominal_atomic_percent": {"Si": 21.23, "Ta": 11.43, "O": 59.93, "N": 7.41}, "method": "One small cell of this glass, which a learned potential quenched from the melt. r²SCAN in the DFT code relaxed the atoms without spin, in a cell whose volume the potential had set, and HSE06 was run on the result. A gap lies between a cell's highest filled and lowest empty levels at Γ, so tail and defect states count. The formation energy is from the elements' crystals and O₂ and N₂ molecules, with no correction. The quench is many orders of magnitude faster than any real melt's, and the glass has no hydrogen or pores, so a deposited film may be denser or lighter. This composition may crystallise, unmix or lose nitrogen when it is really melted.", "check_against_measurements": "None of these values has been checked against measurements.", "atoms_in_the_cell": {"N": 6, "O": 50, "Si": 17, "Ta": 10}, "shows_crystalline_order": false, "formation_energy_ev_per_atom": -2.668, "r2scan_gap_ev": 2.75, "hse06_gap_ev": 3.714, "relaxation": {"converged": true, "steps": 8, "energy_change_ev": -0.274, "largest_force_left_ev_per_angstrom": 0.03}, "structure_from_the_learned_potential": {"cubic_cell_side_angstrom": 10.794, "positions_angstrom": {"N": [[7.954, 7.592, 5.536], [10.44, 3.88, 8.611], [7.836, 7.83, 2.435], [4.113, 4.306, 3.054], [10.659, 6.31, 9.993], [3.78, 6.135, 1.484]], "O": [[5.251, 7.683, 6.091], [3.242, 5.985, 6.661], [10.263, 7.554, 7.257], [6.156, 0.785, 10.03], [4.656, 5.261, 8.724], [8.122, 1.305, 3.948], [1.371, 2.082, 2.041], [7.036, 9.364, 0.226], [2.488, 1.2, 4.318], [1.68, 1.534, 10.066], [6.968, 6.666, 7.928], [5.204, 8.426, 1.846], [6.768, 9.219, 7.705], [4.036, 2.974, 5.477], [7.156, 2.217, 1.436], [9.629, 3.092, 2.271], [5.362, 5.224, 5.298], [1.393, 5.32, 2.954], [4.3, 2.201, 9.151], [2.036, 5.086, 8.867], [5.338, 7.093, 10.379], [6.499, 5.516, 2.298], [5.063, 0.698, 4.578], [0.008, 0.691, 3.849], [3.209, 10.241, 9.001], [5.57, 4.173, 0.368], [8.961, 9.083, 9.454], [7.346, 4.0, 8.947], [1.055, 8.971, 9.448], [6.765, 10.255, 2.742], [1.61, 2.334, 7.35], [9.334, 2.581, 6.79], [0.599, 3.126, 4.46], [6.225, 3.058, 3.987], [7.675, 6.124, 0.073], [0.401, 5.275, 6.308], [0.994, 3.943, 0.211], [3.114, 7.536, 8.65], [9.178, 2.426, 10.566], [3.146, 8.537, 0.248], [3.539, 0.721, 6.744], [10.082, 7.375, 4.154], [9.042, 9.684, 3.98], [3.397, 6.684, 4.21], [9.307, 4.874, 4.703], [9.25, 0.575, 1.748], [8.32, 0.88, 8.62], [4.945, 1.237, 1.81], [9.269, 5.635, 2.11], [3.421, 2.831, 0.613]], "Si": [[3.25, 5.949, 8.274], [1.842, 2.582, 0.539], [6.725, 8.992, 1.764], [1.164, 1.785, 3.636], [8.779, 2.084, 1.286], [7.829, 6.261, 1.693], [6.744, 7.84, 6.763], [3.772, 1.371, 5.298], [5.06, 4.966, 1.746], [0.616, 4.841, 9.678], [4.948, 3.884, 4.479], [2.668, 8.818, 9.522], [3.011, 5.657, 2.974], [8.578, 8.165, 3.975], [9.3, 0.348, 3.391], [4.32, 6.452, 5.551], [4.341, 7.572, 0.781]], "Ta": [[7.334, 10.182, 9.282], [5.222, 2.197, 0.205], [0.213, 3.429, 6.759], [2.878, 1.275, 8.495], [9.731, 6.482, 5.745], [8.777, 2.791, 8.732], [10.388, 4.542, 3.169], [10.358, 7.891, 9.114], [6.293, 1.262, 3.226], [6.379, 5.717, 9.461]]}}, "structure_relaxed_by_dft": {"cubic_cell_side_angstrom": 10.794, "positions_angstrom": {"N": [[7.95, 7.594, 5.533], [10.456, 3.771, 8.648], [7.853, 7.847, 2.419], [4.122, 4.331, 3.061], [10.644, 6.282, 9.873], [3.778, 6.145, 1.482]], "O": [[5.242, 7.663, 6.14], [3.196, 5.992, 6.653], [10.293, 7.644, 7.205], [6.233, 0.872, 9.97], [4.687, 5.285, 8.658], [8.12, 1.303, 3.977], [1.375, 2.116, 2.036], [6.958, 9.428, 0.228], [2.48, 1.226, 4.311], [1.677, 1.582, 10.051], [7.037, 6.675, 7.952], [5.231, 8.374, 1.853], [6.761, 9.232, 7.704], [4.042, 2.977, 5.47], [7.16, 2.228, 1.49], [9.618, 3.078, 2.314], [5.344, 5.23, 5.312], [1.396, 5.369, 2.971], [4.24, 2.129, 9.166], [2.055, 5.002, 8.851], [5.341, 7.048, 10.369], [6.499, 5.549, 2.283], [5.046, 0.722, 4.545], [0.008, 0.714, 3.864], [3.205, 10.205, 8.985], [5.583, 4.187, 0.355], [8.879, 8.969, 9.485], [7.361, 3.968, 8.931], [1.05, 8.981, 9.496], [6.762, 10.25, 2.77], [1.579, 2.284, 7.317], [9.303, 2.559, 6.808], [0.602, 3.16, 4.445], [6.222, 3.07, 3.966], [7.68, 6.142, 0.052], [0.25, 5.252, 6.415], [1.003, 3.969, 0.24], [3.062, 7.483, 8.702], [9.138, 2.438, 10.603], [3.194, 8.566, 0.255], [3.546, 0.727, 6.732], [10.091, 7.404, 4.171], [9.058, 9.693, 4.011], [3.414, 6.701, 4.213], [9.34, 4.917, 4.63], [9.245, 0.577, 1.768], [8.462, 0.784, 8.64], [4.974, 1.221, 1.756], [9.287, 5.651, 2.067], [3.444, 2.853, 0.618]], "Si": [[3.239, 5.926, 8.267], [1.862, 2.593, 0.537], [6.71, 9.014, 1.772], [1.159, 1.815, 3.627], [8.772, 2.082, 1.328], [7.835, 6.273, 1.67], [6.736, 7.838, 6.787], [3.76, 1.381, 5.288], [5.058, 4.979, 1.747], [0.628, 4.807, 9.665], [4.953, 3.889, 4.486], [2.66, 8.797, 9.549], [3.014, 5.681, 2.974], [8.564, 8.187, 3.957], [9.302, 0.363, 3.407], [4.303, 6.449, 5.565], [4.356, 7.565, 0.769]], "Ta": [[7.372, 10.178, 9.289], [5.235, 2.193, 0.197], [0.175, 3.377, 6.749], [2.839, 1.218, 8.48], [9.712, 6.537, 5.747], [8.785, 2.742, 8.763], [10.401, 4.562, 3.14], [10.373, 7.904, 9.075], [6.314, 1.278, 3.238], [6.386, 5.678, 9.455]]}}, "run_times": ["a learned potential's quench at 7 K/ps in LAMMPS, 4 melts to a run, 4 runs (398 to 401 atoms): 3,138 to 4,382 s each on 4 vCPUs (AMD EPYC).", "a learned potential's quench of 6 small cells in LAMMPS (83 atoms): 206 s on 4 vCPUs (AMD EPYC).", "r²SCAN relaxation, 6 runs (76 to 83 atoms): 53 to 121 s each on 16 vCPUs (Intel Xeon).", "r²SCAN single point, 6 runs (76 to 83 atoms): 8 to 15 s each on 16 vCPUs (Intel Xeon).", "HSE06 single point, 6 runs (76 to 83 atoms): 18 to 26 s each on 16 vCPUs (Intel Xeon)."]}